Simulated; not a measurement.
{"formula": "CaP7", "space_group": "P2_1/c", "property": "Bader charges", "method": {"name": "r²SCAN, with Bader's analysis of the density", "program": "our DFT code", "known_error": "In our tests on over 100 crystals, our DFT code's and VASP's mean charges of an element differed by 0.01 e in the median, and by about 0.3 e at most, in perchlorates, where our DFT code's match a calculation with all the electrons."}, "notes": ["Sites are numbered by element in the order of the structure's list, and are given only where an element's atoms differ by 0.05 e or more.", "A Bader charge is not an oxidation state: in a salt it's usually smaller, and in an alloy it also counts how the atoms share the space.", "Our own script averages the atoms' charges, and gives any maximum of the density on a bond between two like atoms of a non-metal or metalloid to those atoms.", "The remaining notes are on the crystal's structure and ground state.", "The gap in r²SCAN is typically 20 to 30% too narrow, by our tests."], "values": {"mean_charges_e": {"Ca": 1.49, "P": -0.21}, "charges_of_unlike_sites_e": {"P1": -0.12, "P2": -0.41, "P3": -0.15, "P4": -0.13, "P5": -0.37, "P6": -0.16, "P7": -0.15}, "mean_basin_volumes_Å3": {"Ca": 14.2, "P": 21.5}}, "structure": {"cell": {"a": 10.416, "b": 5.698, "c": 13.187, "beta": 122.76}, "sites": [["Ca", "4e", 0.2411, 0.1054, 0.2769], ["P", "4e", 0.0002, 0.5395, 0.9173], ["P", "4e", 0.0437, 0.2014, 0.8636], ["P", "4e", 0.2153, 0.0514, 0.0404], ["P", "4e", 0.223, 0.702, 0.9715], ["P", "4e", 0.3613, 0.5886, 0.2754], ["P", "4e", 0.4193, 0.5608, 0.1388], ["P", "4e", 0.4252, 0.2146, 0.0666]], "relaxed_in": "r²SCAN", "starting_structure": "a guess, made by putting other elements into another crystal's structure, and relaxing or resizing it with learned potentials"}, "ground_state": {"method": "r²SCAN", "program": "our DFT code", "energy_above_hull_meV_per_atom": 0, "magnetic_order": "none"}, "run_times": {"this_property": ["Our DFT code, r²SCAN single point with Bader charges (32 atoms, 60 k-points): 22 s on 16 vCPUs (AMD EPYC)."]}}